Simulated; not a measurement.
{"series": "Adsorption of SiHx on hydroxylated monoclinic HfO₂(-111), with 2.3 terminal OH and 2.3 bridging OH per nm²", "what_changes": "the number of H", "about": "These values are gathered from the members' own records, and the series may have further members that aren't given here. A pair of members is compared in the methods that have both. The methods disagree on it if two put it in opposite orders, each by more than any stated margin, and it's otherwise too close to tell if one is within that margin. Signs are counted likewise. A percentage is null where the mean size is within the margin. Agreement between methods doesn't show that they're right.", "quantities": [{"quantity": "adsorption energy, in eV", "methods_and_checks": ["Plane-wave PAW DFT, with one adsorbate in a periodic slab's cell. A learned potential proposed the poses, r²SCAN+rVV10 relaxed the best, and the other functionals took its lowest structure, which they relaxed again on metals and left as it was elsewhere, so another form may be lower in them. Each value is for the lowest structure found in which the adsorbate stays whole, counted from the clean slab and the free adsorbate, and is negative for binding. A member that reacted in every start, or in effect in its lowest structure, is missing. Reactions weren't searched for and no barrier was calculated, so a member with no remark on a lower product may be only metastable too. Members can also differ in their cell, as each one's coverage shows, and unlike surfaces in their slab's thickness and in how fully they're ended."], "members": [{"member": "SiH2", "note": "0.8 per nm²; Si bonded to the surface's Hf at 2.79 Å; its class is unchecked against measurements", "r²SCAN+rVV10": -2.65, "rev-vdW-DF2": -2.33, "RPBE-D3": -2.23, "HSE06-D3": -2.7, "ωB97M-V": -2.44}, {"member": "SiH3", "note": "0.8 per nm²; Si bonded to the surface's O at 1.73 Å; its class is unchecked against measurements", "r²SCAN+rVV10": -1.06, "rev-vdW-DF2": -0.86, "RPBE-D3": -0.5, "HSE06-D3": -1.22, "ωB97M-V": -0.97}, {"member": "SiH4", "note": "0.8 per nm²; Si bonded to the surface's O at 1.71 Å; its class is unchecked against measurements", "r²SCAN+rVV10": -0.57, "rev-vdW-DF2": -0.28, "RPBE-D3": -0.11, "HSE06-D3": -0.71, "ωB97M-V": -0.48}], "agreement": {"margin": 0.05, "all methods": {"on_each_member's_sign": {"agree": 3, "disagree": 0}, "on_each_pair's_order": {"agree": 3, "disagree": 0}}, "rev-vdW-DF2 against r²SCAN+rVV10": {"on_each_member's_sign": {"agree": 3, "disagree": 0}, "on_each_pair's_order": {"agree": 3, "disagree": 0}, "mean_difference": 0.27, "mean_absolute_difference_as_percent_of_the_mean_size": 18.9, "mean_absolute_difference_in_changes_between_members_as_percent_of_their_mean_size": 5.8}, "RPBE-D3 against r²SCAN+rVV10": {"on_each_member's_sign": {"agree": 3, "disagree": 0}, "on_each_pair's_order": {"agree": 3, "disagree": 0}, "mean_difference": 0.48, "mean_absolute_difference_as_percent_of_the_mean_size": 33.6, "mean_absolute_difference_in_changes_between_members_as_percent_of_their_mean_size": 6.7}, "HSE06-D3 against r²SCAN+rVV10": {"on_each_member's_sign": {"agree": 3, "disagree": 0}, "on_each_pair's_order": {"agree": 3, "disagree": 0}, "mean_difference": -0.117, "mean_absolute_difference_as_percent_of_the_mean_size": 8.2, "mean_absolute_difference_in_changes_between_members_as_percent_of_their_mean_size": 5.3}, "ωB97M-V against r²SCAN+rVV10": {"on_each_member's_sign": {"agree": 3, "disagree": 0}, "on_each_pair's_order": {"agree": 3, "disagree": 0}, "mean_difference": 0.13, "mean_absolute_difference_as_percent_of_the_mean_size": 9.1, "mean_absolute_difference_in_changes_between_members_as_percent_of_their_mean_size": 5.8}}}]}